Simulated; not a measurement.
{"formula": "RaICl", "space_group": "Pnma", "property": "orbital make-up of the electronic states", "method": {"name": "r²SCAN+rVV10, with Löwdin's projections of the states", "program": "our DFT code", "known_error": "In our tests on 61 crystals, our DFT code and VASP agreed within 0.05 eV on a centre and 1 point on a share nine times in ten, but another choice of orbitals often changes a share by 10 to 60% of itself, and typically moves a centre by 0.1 eV, or by 0.3 for an early metal's d and 0.7 for a metal's p."}, "notes": ["Our DFT code projects the states on free atoms' orbitals, made orthogonal by Löwdin's method, and our own script averages over energy, so counts and shares are approximate.", "A shell's centre is the mean energy of the middle 80% of its filled states, over all its element's atoms, and its marks are the means around their 10% and 90% points. Its count includes its share of the bonds, so a formally empty shell has one too.", "Energies are from the valence-band top, and states are counted down to −17 eV. A shell may have gaps between its marks, so its centre is a mean and needn't be a level. Weight in a distant band can pull a mark far out, and the centre too.", "The shares of the highest filled and the lowest empty state are means over any states that are degenerate with them. Those within 0.3 eV can differ, since a flatter band nearby can outweigh that state.", "The rest of the states lies in shells that aren't named, such as most elements' outer s, or in no orbital, as between the atoms. Most metals' empty p shells aren't projected on, so their neighbours' counts and shares take in part of that weight.", "The empty d shell of Ra is projected on for the shares, and not for the counts.", "The d shell of Ra is wide enough to take in part of the neighbours' states, so its weight in the filled states can be too high.", "These states are calculated without spin–orbit coupling, which would split I 5p.", "The remaining notes are on the crystal's structure and ground state.", "Nearly all the compounds of Ra from which the hull is built are copies of like elements' compounds, so a missing competing phase is likelier than usual.", "The gap of a halide in r²SCAN+rVV10 is typically 25 to 35% too narrow, by our tests.", "With spin–orbit coupling a gap in r²SCAN+rVV10 is usually too narrow, so it needn't be nearer the real one than the gap without."], "values": {"filled_shells": {"I 5p": {"electrons_per_atom": 5.8, "centre_eV": -0.9, "lower_mark_eV": -2.1, "upper_mark_eV": -0.3}, "Cl 3p": {"electrons_per_atom": 5.8, "centre_eV": -2.06, "lower_mark_eV": -2.6, "upper_mark_eV": -1.0}}, "shares_within_0.3_eV_of_the_valence_band_top_percent": {"I 5p": 84, "Cl 3p": 12, "Ra 6d": 2, "the rest": 2}, "shares_within_0.3_eV_of_the_conduction_band_bottom_percent": {"Ra 6d": 74, "I 5p": 1, "Cl 3p": 1, "the rest": 25}, "shares_of_the_highest_filled_state_percent": {"I 5p": 80, "Cl 3p": 17, "Ra 6d": 2, "the rest": 1}, "shares_of_the_lowest_empty_state_percent": {"Ra 6d": 73, "the rest": 26}}, "structure": {"cell": {"a": 8.726, "b": 5.132, "c": 9.829}, "sites": [["Ra", "4c", 0.2194, 0.25, 0.1186], ["I", "4c", 0.4777, 0.25, 0.8265], ["Cl", "4c", 0.3542, 0.25, 0.4317]], "relaxed_in": "r²SCAN+rVV10", "starting_structure": "a guess, made by putting other elements into another crystal's structure, with its cell estimated from like compounds, by learned potentials and a fit to DFT's volumes"}, "ground_state": {"method": "r²SCAN+rVV10", "program": "our DFT code", "energy_above_hull_meV_per_atom": 0, "magnetic_order": "none"}, "run_times": {"this_property": ["Our DFT code, r²SCAN+rVV10 single point with density of states, 2 runs (12 atoms, 45 k-points, 462-point k-mesh for the density of states): 43 to 62 s each on 16 vCPUs (Intel Xeon).", "Of these, the runs added for the analysis of the shells (methods run: r²SCAN+rVV10) used 17 vCPU-minutes.", "Of these, the runs added for the analysis of the band edges (methods run: r²SCAN+rVV10) used 11 vCPU-minutes.", "A calculation may also rest on runs that weren't added for it."]}}